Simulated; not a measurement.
{"formula": "FrLa2AgS4", "space_group": "Cmcm", "property": "orbital make-up of the electronic states", "method": {"name": "r²SCAN+rVV10, with Löwdin's projections of the states", "program": "our DFT code", "known_error": "In our tests on 61 crystals, our DFT code and VASP agreed within 0.05 eV on a centre and 1 point on a share nine times in ten, but another choice of orbitals often changes a share by 10 to 60% of itself, and typically moves a centre by 0.1 eV, or by 0.3 for an early metal's d and 0.7 for a metal's p."}, "notes": ["Our DFT code projects the states on free atoms' orbitals, made orthogonal by Löwdin's method, and our own script averages over energy, so counts and shares are approximate.", "A shell's centre is the mean energy of the middle 80% of its filled states, over all its element's atoms, and its marks are the means around their 10% and 90% points. Its count includes its share of the bonds, so a formally empty shell has one too.", "Energies are from the valence-band top, and states are counted down to −12 eV, or −17 for La 5d and S 3p. A shell may have gaps between its marks, so its centre is a mean and needn't be a level. Weight in a distant band can pull a mark far out, and the centre too.", "The shares of the highest filled and the lowest empty state are means over any states that are degenerate with them. Those within 0.3 eV can differ, since a flatter band nearby can outweigh that state.", "The rest of the states lies in shells that aren't named, such as most elements' outer s, or in no orbital, as between the atoms. Most metals' empty p shells aren't projected on, so their neighbours' counts and shares take in part of that weight.", "The d shell of La is wide enough to take in part of the neighbours' states, so its weight in the filled states can be too high.", "The f shell of La is empty in the free atom, so its count is mixed in from other states, and its weight in the filled states depends much on the projection.", "r²SCAN puts the empty f levels of La too low, so their share of the lowest empty states can be too high.", "The values leave out spin–orbit coupling.", "The remaining notes are on the crystal's structure and ground state.", "Nearly all the compounds of Fr from which the hull is built are copies of like elements' compounds, so a missing competing phase is likelier than usual.", "r²SCAN+rVV10 puts Cu's and Ag's filled d levels too high, so such a compound's gap is typically 0.6 to 1.1 eV too narrow, and can close."], "structure": {"cell": {"a": 4.282, "b": 14.565, "c": 14.63}, "sites": [["Fr", "4c", 0, 0.1101, 0.25], ["Ag", "4c", 0, 0.8333, 0.25], ["La", "8f", 0, 0.3674, 0.0617], ["S", "4a", 0, 0, 0], ["S", "4c", 0, 0.4258, 0.25], ["S", "8f", 0, 0.2573, 0.6016]], "relaxed_in": "r²SCAN+rVV10", "starting_structure": "a guess, made by putting other elements into another crystal's structure, with its cell estimated from like compounds, by learned potentials and a fit to DFT's volumes"}, "values": {"filled_shells": {"Ag 4d": {"electrons_per_atom": 9.8, "centre_eV": -3.44, "lower_mark_eV": -4.2, "upper_mark_eV": -1.1}, "La 5d": {"electrons_per_atom": 1.7, "centre_eV": null, "lower_mark_eV": null, "upper_mark_eV": -1.3}, "La 4f": {"electrons_per_atom": 0.2, "centre_eV": -1.34, "lower_mark_eV": -4.7, "upper_mark_eV": -0.4}, "S 3p": {"electrons_per_atom": 4.9, "centre_eV": -1.97, "lower_mark_eV": -4.0, "upper_mark_eV": -0.7}}, "shares_within_0.3_eV_of_the_valence_band_top_percent": {"S 3p": 68, "Ag 4d": 21, "La 4f": 4, "La 5d": 3, "the rest": 4}, "shares_within_0.3_eV_of_the_conduction_band_bottom_percent": {"La 5d": 74, "La 4f": 10, "S 3p": 7, "Ag 4d": 1, "the rest": 9}, "shares_of_the_highest_filled_state_percent": {"S 3p": 69, "Ag 4d": 20, "La 4f": 3, "La 5d": 2, "the rest": 6}, "shares_of_the_lowest_empty_state_percent": {"La 5d": 74, "S 3p": 7, "La 4f": 6, "Ag 4d": 1, "the rest": 12}}, "ground_state": {"method": "r²SCAN+rVV10", "program": "our DFT code", "energy_above_hull_meV_per_atom": 0, "magnetic_order": "none"}, "notes_on_the_results": {"notes": ["Part of La 5d lies far down, among the s bands, which pull its lower mark down to −11.5 eV, and can pull its centre too, which comes out at −3.28 eV, so neither is given as a value."]}, "run_times": {"this_property": ["Our DFT code, r²SCAN+rVV10 single point with density of states (16 atoms, 108 k-points, 784-point k-mesh for the density of states): 46 s on 16 vCPUs (AMD EPYC)."]}}